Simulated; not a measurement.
{"material": "Pnma MoGe₂(001) on 6H SiC(0001)B", "family": "metals on semiconductors and insulators", "design": {"substrate": "SiC 6H", "film": "MoGe2", "fit": 1}, "method": "One abrupt interface between two stoichiometric slabs in vacuum, at 0 K, with the film strained to the substrate. Indices are on the axes of each space group's standard setting. Each crystal was relaxed beforehand in r²SCAN+rVV10 in VASP. The learned potential PET-MAD ranked its faces and endings, and with D3 chose the arrangement, and but for magnetic metals and some other magnets set the film's thinning and inner displacements and each slab's far face, which DFT holds as they are. r²SCAN+rVV10 in our DFT code (PAW, 480 eV, dipole correction) relaxed up to 6 Å on each side of the interface, and the same atoms of each slab alone, for up to three pairs of endings. The values are those of the pair with the highest work of separation less the cost of its two cuts, which is the potential's less what the bare slabs gain in DFT. Band edges are those of the unstrained bulk crystals in HSE06, plus any spin–orbit shift from r²SCAN in VASP, lined up by the atoms' potentials in each slab's middle, and followed to the interface along any field there.", "check_against_measurements": {"summary": "The barriers were compared with published measurements on 249 pairs, whatever face was measured and with a pair's two barriers related by its measured gap, and were 0.45 eV off for electrons and 0.53 for holes (root mean square), with the largest misses on wide gaps. Their differences between two substrates under one metal beat predicting none, though for electrons only narrowly without the gaps of over 5 eV, but those between two metals on one substrate didn't: they were 0.44 eV off against 0.38, though 70% of those measured at 0.2 eV or more had the right sign. The works were compared with those of 62 pairs, mostly from liquid drops on ceramics or glass and then raised by 28% (the median by which the solid metals' calculated surface energies exceed their liquids' measured surface tensions), and were 0.76 J/m² too high on average, most of all on nitrides, SiC and diamond, and their differences were worse than predicting none (1.04 against 0.54 J/m²). The dipole is unchecked. Where two metals' barriers were calculated to differ by 0.65 eV or more, the measured difference was typically a third of that, so a ranking of metals is the calculation's, and may not hold in real contacts. The 25 electron barriers that were calculated at 0.6 eV or less, with 1.5 eV or more for holes, were 0.5 eV too low on average. About a fifth of the library was added after this comparison: most of its magnets, ordered alloys and semimetals, every crystal of over 24 atoms, and those with Pr, Nd or a noble gas. Eleven electron barriers with those metals, seven of them Cr's, were then 0.77 eV off, or 0.43 without Cr on BN, which was 2.2 eV too low. Three more were stopped unfinished.", "properties": {"electron barrier": {"bar": "missed, with an error in a change of substrate of 0.63 eV, against a bar of 0.40 and 1.31 for predicting no change", "least_change_taken_as_resolved": "0.65 eV"}, "hole barrier": {"bar": "missed, with an error in a change of substrate of 0.80 eV, against a bar of 0.40 and 1.71 for predicting no change", "least_change_taken_as_resolved": "0.8 eV"}}, "failed": {"a barrier's change between two metals on one substrate": "an error of 0.44 eV, against a bar of 0.40 and 0.38 for predicting no change", "work of separation": "an error in a change of 1.04 J/m², against a bar of 0.45 and 0.54 for predicting no change"}}, "known_limit": "Against measurements of liquid metals on crystals with a gap, this method's works of separation did worse than predicting no change. They are those of ideal, clean faces, and can be many times the measured ones, above all on diamond, SiC and nitrides.", "warnings": ["Nothing tests how far the two crystals would react in time, or whether this interface could be grown. Other faces, endings or oxygen contents can give very different values."], "caution": "Some of these results are doubtful; see the notes after them.", "substrate": {"formula": "SiC", "space_group": "P6_3mc (6H)", "lattice_lengths_A": [3.074, 3.074, 15.086], "face": "(0001)B", "cells_in_the_ending": 4, "outer_planes_before_relaxing": "Si, C₄ at 1.9 Å, Si₄ at 2.5 Å", "on_the_relaxed_bare_face": "each element's outermost atom lies at a depth of 0.0 Å for Si and 0.9 Å for C", "hse06_gap_eV": 2.91, "r2scan_rvv10_gap_without_spin_orbit_coupling_eV": 2.36, "spin_orbit_coupling_included": false, "bare_ionisation_energy_eV": 5.86, "bare_electron_affinity_eV": 2.94}, "film": {"formula": "MoGe2", "space_group": "Pnma", "lattice_lengths_A": [6.334, 3.451, 8.56], "face": "(001)", "cells_in_the_ending": 1, "outer_planes_before_relaxing": "Ge, Mo at 0.3 Å, Mo at 1.7 Å, Ge at 2.0 Å", "on_the_relaxed_bare_face": "each element's outermost atom lies at a depth of 0.0 Å for Ge and 0.3 Å for Mo", "note": "The lattice lengths are the unstrained crystal's, and the bare levels the strained film's.", "bare_work_function_eV": 4.27}, "fit": "3 cells of MoGe₂(001) on 8 of SiC(0001)B, with [100] along [11-20], in 65.5 Å² and 198 atoms; the film is strained by +2.9% and −2.9% in the plane and +0.1% along its normal", "values": {"electron_barrier_eV": 1.94, "hole_barrier_eV": 0.97, "work_of_separation_J_per_m2": 3.27, "shortest_distance_across_A": 2.04, "interface_dipole_eV": -0.61}, "standard_errors": {"electron_barrier_eV": 0.12, "hole_barrier_eV": 0.12, "interface_dipole_eV": 0.12}, "definitions": {"electron_barrier_eV": "The substrate's conduction edge less the Fermi level.", "hole_barrier_eV": "The Fermi level less the substrate's valence edge.", "work_of_separation_J_per_m2": "The energy to part the interface into two relaxed slabs, with the film still strained.", "shortest_distance_across_A": "The shortest distance between an atom of the substrate and one of the film.", "interface_dipole_eV": "How far joining raises the film's levels against the substrate's, from where a common vacuum level puts them.", "standard_errors": "Rough allowances for tied endings, a field in a slab, charge in r²SCAN's bands or a semimetal's gap on the k-mesh. They aren't statistical, and leave out the method's own error."}, "search": ["the learned potential PET-MAD, with D3's dispersion, relaxed 96 placings of 6 pairs of endings, and has a work of separation of 3.41 J/m² for this one", "SiC(0001)B is made neutral by a partly filled outer plane, and ends, before relaxing and in 4 cells of its face, in Si, C₄ at 1.9 Å, Si₄ at 2.5 Å", "MoGe₂ ends, before relaxing and in one cell of its face, in Ge, Mo at 0.3 Å, Mo at 1.7 Å, Ge at 2.0 Å"], "other_endings": ["in the same DFT with SiC ending in another arrangement of the same planes, which ranks 0.20 J/m² behind: electron barrier 1.99 eV, hole barrier 0.93 eV, dipole −0.57 eV and work of separation 3.22 J/m², with a bare ionisation energy of 5.78 eV for SiC and Ge–C nearest across (its joined cell's furthest atom, of Si, moved 2.81 Å; less sure, for a field in a slab, states deep in a bare slab's gap, a rearranged joined cell and a rearranged bare slab)", "in the same DFT with SiC ending in C₃, Si₄ at 0.6 Å, C₄ at 2.5 Å, which ranks 0.36 J/m² behind: electron barrier 0.99 eV, hole barrier 1.93 eV, dipole −1.20 eV and work of separation 3.12 J/m², with a bare ionisation energy of 7.40 eV for SiC and Ge–C nearest across (its joined cell's furthest atom, of Ge, moved 0.36 Å; less sure, for a field in a slab and states deep in a bare slab's gap)"], "bonding": "shortest distance across 2.04 Å (Ge–C, the film's atom first); contacts within 1.17 times their covalent radii and 0.7 Å of both atoms' shortest: Ge–C 4.6 per nm² at 2.04–2.20 Å, Mo–Si 12.2 per nm² at 2.34–2.99 Å, Mo–C 4.6 per nm² at 2.36–2.42 Å, Ge–Si 3.1 per nm² at 2.55–2.58 Å", "structure": {"cell_A": [[6.149, 0.0, 0.0], [0.0, 10.65, 0.0], [0.0, 0.0, 48.0]], "symbols": "Si Si Si C C C C Si Si Si Si C C C C Si Si Si Si C C C C Si Si Si Si C C C C Si Si Si Si C C C C Si Si Si Si C C C C Si Si Si Si C C C C Si Si Si Si C C C C Si Si Si Si C C C C Si Si Si Si C C C C Si Si Si Si C C C C Si Si Si Si C C C C Si Si Si Si C C C C Si Si Si Si C C C C Si Si Si Si C C C C Si Si Si Si C C C C Si Si Si Si C C C C Si Si Si Si C C C C Si Ge Ge Ge Mo Mo Ge Ge Ge Ge Mo Mo Ge Ge Ge Ge Mo Mo Ge Ge Ge Ge Mo Mo Ge Ge Ge Ge Mo Mo Ge Ge Ge Ge Mo Mo Ge Ge Ge Ge Mo Mo Ge Ge Ge Ge Mo Mo Ge Ge Ge Ge Mo Mo Ge", "substrate_atoms": 144, "positions_from_the_learned_potential_A": [[1.49, 4.41, 6.76], [4.66, 4.41, 6.76], [0.0, 1.83, 6.76], [6.15, 0.0, 6.98], [4.63, 2.67, 7.01], [3.07, 10.63, 7.01], [1.52, 2.67, 7.01], [0.0, 0.0, 8.98], [4.59, 2.65, 8.87], [3.07, 0.03, 8.87], [1.56, 2.65, 8.87], [1.53, 4.44, 9.52], [3.07, 1.78, 9.54], [4.62, 4.44, 9.52], [0.0, 1.78, 9.52], [1.54, 4.44, 11.42], [3.07, 1.77, 11.42], [4.61, 4.44, 11.42], [-0.0, 1.77, 11.42], [4.61, 0.89, 12.04], [3.07, 3.55, 12.04], [1.54, 0.89, 12.04], [-0.0, 3.55, 12.04], [4.61, 0.89, 13.93], [3.07, 3.55, 13.93], [1.54, 0.89, 13.93], [-0.0, 3.55, 13.93], [0.0, 0.0, 14.55], [4.61, 2.66, 14.55], [3.07, -0.0, 14.55], [1.54, 2.66, 14.55], [0.0, 0.0, 16.44], [4.61, 2.66, 16.44], [3.07, -0.0, 16.44], [1.54, 2.66, 16.44], [4.61, 0.89, 17.08], [3.07, 3.55, 17.08], [1.54, 0.89, 17.08], [-0.0, 3.55, 17.08], [4.61, 0.89, 18.96], [3.07, 3.55, 18.96], [1.54, 0.89, 18.96], [-0.0, 3.55, 18.96], [1.54, 4.44, 19.59], [3.07, 1.77, 19.59], [4.61, 4.44, 19.59], [-0.0, 1.77, 19.59], [1.54, 4.44, 21.47], [3.07, 1.77, 21.47], [4.61, 4.44, 21.47], [-0.0, 1.77, 21.47], [0.0, 0.0, 22.1], [4.61, 2.66, 22.1], [3.07, -0.0, 22.1], [1.54, 2.66, 22.1], [0.01, 0.02, 23.98], [4.61, 2.67, 24.01], [3.08, 10.65, 23.98], [1.54, 2.65, 24.01], [1.52, 4.42, 24.62], [3.08, 1.76, 24.63], [4.61, 4.45, 24.63], [6.14, 1.79, 24.65], [1.52, 4.44, 26.52], [3.07, 1.72, 26.56], [4.6, 4.5, 26.53], [6.14, 1.76, 26.57], [4.62, 0.78, 27.1], [3.09, 3.53, 27.04], [1.53, 0.93, 27.21], [6.09, 3.59, 27.22], [2.78, 3.5, 28.85], [4.56, 9.74, 6.76], [1.58, 9.74, 6.76], [3.08, 7.16, 6.76], [3.07, 5.33, 6.98], [1.56, 8.0, 7.01], [6.15, 5.31, 7.01], [4.6, 8.0, 7.01], [3.07, 5.33, 8.98], [1.51, 7.97, 8.87], [6.15, 5.36, 8.87], [4.64, 7.97, 8.87], [4.61, 9.76, 9.52], [0.0, 7.1, 9.54], [1.54, 9.76, 9.52], [3.07, 7.1, 9.52], [4.61, 9.76, 11.42], [-0.0, 7.1, 11.42], [1.54, 9.76, 11.42], [3.07, 7.1, 11.42], [1.54, 6.21, 12.04], [-0.0, 8.87, 12.04], [4.61, 6.21, 12.04], [3.07, 8.87, 12.04], [1.54, 6.21, 13.93], [-0.0, 8.87, 13.93], [4.61, 6.21, 13.93], [3.07, 8.87, 13.93], [3.07, 5.32, 14.55], [1.54, 7.99, 14.55], [-0.0, 5.32, 14.55], [4.61, 7.99, 14.55], [3.07, 5.32, 16.44], [1.54, 7.99, 16.44], [-0.0, 5.32, 16.44], [4.61, 7.99, 16.44], [1.54, 6.21, 17.08], [-0.0, 8.87, 17.08], [4.61, 6.21, 17.08], [3.07, 8.87, 17.08], [1.54, 6.21, 18.96], [-0.0, 8.87, 18.96], [4.61, 6.21, 18.96], [3.07, 8.87, 18.96], [4.61, 9.76, 19.59], [-0.0, 7.1, 19.59], [1.54, 9.76, 19.59], [3.07, 7.1, 19.59], [4.61, 9.76, 21.47], [-0.0, 7.1, 21.47], [1.54, 9.76, 21.47], [3.07, 7.1, 21.47], [3.07, 5.32, 22.1], [1.54, 7.99, 22.1], [-0.0, 5.32, 22.1], [4.61, 7.99, 22.1], [3.06, 5.31, 23.99], [1.53, 8.0, 23.99], [0.0, 5.33, 23.99], [4.62, 7.97, 23.98], [4.63, 9.75, 24.56], [0.01, 7.1, 24.61], [1.53, 9.79, 24.6], [3.06, 7.08, 24.59], [4.68, 9.71, 26.42], [0.05, 7.11, 26.53], [1.5, 9.82, 26.51], [3.03, 7.05, 26.49], [1.53, 6.16, 27.17], [0.04, 8.87, 27.13], [4.61, 6.3, 27.1], [3.09, 8.88, 26.87], [2.8, 8.85, 28.61], [4.38, 7.0, 41.24], [0.05, 5.23, 40.55], [1.97, 7.02, 39.52], [3.87, 5.24, 39.25], [0.76, 5.24, 37.98], [4.96, 7.01, 37.65], [3.15, 5.24, 36.8], [1.46, 7.02, 36.16], [5.78, 5.25, 35.34], [3.84, 7.02, 35.0], [0.76, 7.01, 33.66], [2.71, 5.25, 33.35], [4.51, 7.01, 32.51], [0.07, 5.28, 31.83], [1.87, 7.0, 30.91], [3.86, 5.15, 30.71], [0.9, 5.18, 29.33], [4.92, 6.84, 29.05], [4.38, 3.45, 41.24], [0.05, 1.68, 40.55], [1.97, 3.47, 39.52], [3.87, 1.69, 39.25], [0.76, 1.69, 37.98], [4.96, 3.46, 37.65], [3.15, 1.69, 36.8], [1.46, 3.47, 36.16], [5.78, 1.7, 35.34], [3.84, 3.47, 35.0], [0.76, 3.47, 33.68], [2.71, 1.69, 33.36], [4.57, 3.47, 32.55], [0.07, 1.66, 31.86], [1.85, 3.47, 31.21], [3.87, 1.78, 30.72], [0.97, 1.7, 29.39], [5.29, 3.44, 29.29], [4.38, 10.55, 41.24], [0.05, 8.78, 40.55], [1.97, 10.57, 39.52], [3.87, 8.79, 39.25], [0.76, 8.79, 37.98], [4.96, 10.56, 37.65], [3.15, 8.79, 36.8], [1.46, 10.57, 36.16], [5.78, 8.8, 35.34], [3.84, 10.57, 35.0], [0.76, 10.57, 33.67], [2.69, 8.79, 33.34], [4.51, 10.57, 32.51], [0.06, 8.79, 31.87], [1.87, 10.58, 30.96], [3.8, 8.8, 30.72], [0.6, 8.8, 29.41], [4.97, 0.14, 29.03]], "relaxed_positions_A": [[1.49, 4.41, 6.76], [4.66, 4.41, 6.76], [0.0, 1.83, 6.76], [6.15, 0.0, 6.98], [4.63, 2.67, 7.01], [3.07, 10.63, 7.01], [1.52, 2.67, 7.01], [0.0, 0.0, 8.98], [4.59, 2.65, 8.87], [3.07, 0.03, 8.87], [1.56, 2.65, 8.87], [1.53, 4.44, 9.52], [3.07, 1.78, 9.54], [4.62, 4.44, 9.52], [0.0, 1.78, 9.52], [1.54, 4.44, 11.42], [3.07, 1.77, 11.42], [4.61, 4.44, 11.42], [0.0, 1.77, 11.42], [4.61, 0.89, 12.04], [3.07, 3.55, 12.04], [1.54, 0.89, 12.04], [0.0, 3.55, 12.04], [4.61, 0.89, 13.93], [3.07, 3.55, 13.93], [1.54, 0.89, 13.93], [0.0, 3.55, 13.93], [0.0, 0.0, 14.55], [4.61, 2.66, 14.55], [3.07, 0.0, 14.55], [1.54, 2.66, 14.55], [0.0, 0.0, 16.44], [4.61, 2.66, 16.44], [3.07, 0.0, 16.44], [1.54, 2.66, 16.44], [4.61, 0.89, 17.08], [3.07, 3.55, 17.08], [1.54, 0.89, 17.08], [0.0, 3.55, 17.08], [4.61, 0.89, 18.96], [3.07, 3.55, 18.96], [1.54, 0.89, 18.96], [0.0, 3.55, 18.96], [1.54, 4.44, 19.59], [3.07, 1.77, 19.59], [4.61, 4.44, 19.59], [0.0, 1.77, 19.59], [1.54, 4.44, 21.47], [3.07, 1.77, 21.47], [4.61, 4.44, 21.47], [0.0, 1.77, 21.47], [0.0, 0.0, 22.1], [4.61, 2.66, 22.1], [3.07, 0.0, 22.1], [1.54, 2.66, 22.1], [0.01, 0.01, 23.98], [4.61, 2.67, 24.01], [3.08, 10.65, 23.99], [1.54, 2.65, 24.01], [1.52, 4.43, 24.63], [3.08, 1.76, 24.64], [4.61, 4.46, 24.63], [6.14, 1.78, 24.65], [1.52, 4.44, 26.53], [3.08, 1.73, 26.56], [4.59, 4.51, 26.53], [6.14, 1.76, 26.57], [4.62, 0.79, 27.13], [3.09, 3.54, 27.04], [1.53, 0.94, 27.23], [6.08, 3.57, 27.21], [2.81, 3.53, 28.86], [4.56, 9.74, 6.76], [1.58, 9.74, 6.76], [3.08, 7.16, 6.76], [3.07, 5.33, 6.98], [1.56, 8.0, 7.01], [6.15, 5.31, 7.01], [4.6, 8.0, 7.01], [3.07, 5.33, 8.98], [1.51, 7.97, 8.87], [6.15, 5.36, 8.87], [4.64, 7.97, 8.87], [4.61, 9.76, 9.52], [0.0, 7.1, 9.54], [1.54, 9.76, 9.52], [3.07, 7.1, 9.52], [4.61, 9.76, 11.42], [0.0, 7.1, 11.42], [1.54, 9.76, 11.42], [3.07, 7.1, 11.42], [1.54, 6.21, 12.04], [0.0, 8.87, 12.04], [4.61, 6.21, 12.04], [3.07, 8.87, 12.04], [1.54, 6.21, 13.93], [0.0, 8.87, 13.93], [4.61, 6.21, 13.93], [3.07, 8.87, 13.93], [3.07, 5.32, 14.55], [1.54, 7.99, 14.55], [0.0, 5.32, 14.55], [4.61, 7.99, 14.55], [3.07, 5.32, 16.44], [1.54, 7.99, 16.44], [0.0, 5.32, 16.44], [4.61, 7.99, 16.44], [1.54, 6.21, 17.08], [0.0, 8.87, 17.08], [4.61, 6.21, 17.08], [3.07, 8.87, 17.08], [1.54, 6.21, 18.96], [0.0, 8.87, 18.96], [4.61, 6.21, 18.96], [3.07, 8.87, 18.96], [4.61, 9.76, 19.59], [0.0, 7.1, 19.59], [1.54, 9.76, 19.59], [3.07, 7.1, 19.59], [4.61, 9.76, 21.47], [0.0, 7.1, 21.47], [1.54, 9.76, 21.47], [3.07, 7.1, 21.47], [3.07, 5.32, 22.1], [1.54, 7.99, 22.1], [0.0, 5.32, 22.1], [4.61, 7.99, 22.1], [3.06, 5.32, 23.99], [1.53, 8.0, 23.99], [-0.0, 5.33, 23.99], [4.61, 7.97, 23.99], [4.63, 9.75, 24.57], [0.01, 7.1, 24.62], [1.53, 9.79, 24.6], [3.06, 7.08, 24.61], [4.68, 9.72, 26.43], [0.05, 7.12, 26.53], [1.49, 9.82, 26.51], [3.04, 7.06, 26.5], [1.53, 6.17, 27.21], [0.04, 8.88, 27.14], [4.62, 6.3, 27.12], [3.09, 8.89, 26.9], [2.76, 8.9, 28.63], [4.37, 7.04, 41.27], [0.04, 5.27, 40.58], [1.95, 7.06, 39.54], [3.86, 5.28, 39.28], [0.75, 5.28, 38.01], [4.95, 7.05, 37.68], [3.14, 5.28, 36.82], [1.44, 7.06, 36.19], [5.77, 5.29, 35.37], [3.82, 7.06, 35.03], [0.74, 7.05, 33.7], [2.7, 5.3, 33.38], [4.48, 7.04, 32.53], [0.06, 5.32, 31.87], [1.81, 7.07, 31.0], [3.82, 5.18, 30.71], [0.94, 5.23, 29.36], [4.92, 6.87, 29.06], [4.37, 3.49, 41.27], [0.04, 1.72, 40.58], [1.95, 3.51, 39.54], [3.86, 1.73, 39.28], [0.75, 1.73, 38.01], [4.95, 3.5, 37.68], [3.14, 1.73, 36.82], [1.44, 3.51, 36.19], [5.77, 1.74, 35.37], [3.82, 3.51, 35.03], [0.75, 3.51, 33.71], [2.7, 1.72, 33.39], [4.54, 3.51, 32.57], [0.06, 1.7, 31.88], [1.84, 3.51, 31.25], [3.83, 1.85, 30.71], [0.99, 1.77, 29.38], [5.32, 3.49, 29.27], [4.37, 10.59, 41.27], [0.04, 8.82, 40.58], [1.95, 10.6, 39.54], [3.86, 8.83, 39.28], [0.75, 8.83, 38.01], [4.95, 10.6, 37.68], [3.14, 8.83, 36.82], [1.44, 10.61, 36.19], [5.77, 8.84, 35.37], [3.82, 10.6, 35.03], [0.75, 10.62, 33.7], [2.67, 8.83, 33.35], [4.49, 10.62, 32.53], [0.0, 8.83, 31.89], [1.81, 10.6, 31.04], [3.76, 8.84, 30.75], [0.58, 8.85, 29.45], [4.95, 0.17, 29.06]], "largest_force_eV_per_A": 0.047}, "notes_on_the_results": {"warnings": ["The slab of SiC carries a field, by which its levels are put 0.79 eV higher at the interface than in its middle. The values are less sure for that.", "Alone, the slab of SiC has states deep in its gap, as a face that isn't fully reconstructed does. Its bare levels, the dipole and the work may therefore be far from a real surface's, and so may the line-up where the crystals hardly bond.", "The joined cell has rearranged, moving an atom of Si in SiC by 2.8 Å, and another search could end elsewhere.", "Alone, the slab of SiC has rearranged, moving an atom of Si by 2.0 Å. Its bare levels are that slab's, and the work is measured against it."]}, "run_times": ["structure search with the learned potential PET-MAD and D3 (198 atoms): 1,007 s on 16 vCPUs (AMD EPYC).", "r²SCAN+rVV10 potentials and edges of a bulk crystal in our DFT code (12 atoms): 10 s on 16 vCPUs (AMD EPYC).", "HSE06 band edges of a bulk crystal in our DFT code (12 atoms): 13 s on 16 vCPUs (Intel Xeon).", "r²SCAN+rVV10 relaxation of a slab in our DFT code, 7 runs (54 to 198 atoms): 118 to 1,062 s each on 16 vCPUs (AMD EPYC, Intel Xeon).", "r²SCAN+rVV10 single point of a slab in our DFT code, 3 runs (198 atoms): 228 to 292 s each on 60 vCPUs (AMD EPYC).", "r²SCAN+rVV10 single point of a slab in our DFT code, 4 runs (54 to 144 atoms): 78 to 133 s each on 16 vCPUs (AMD EPYC, Intel Xeon)."]}